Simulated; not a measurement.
{"property": "how strain changes a point defect's energies", "host": "bixbyite Sc2O3", "formula": "Sc2O3", "defect": "an interstitial H", "symbol": "H_i", "method": "Plane-wave PAW DFT, in a supercell of 160 sites with one k-point away from Γ, Gaussian smearing of 0.01 eV and no symmetry, at 0 K and without vibrations, dispersion or spin–orbit coupling. Each charge starts from its own lowest site, structure and spin, which a search of many sites, rebonded shapes and random moves had found in r²SCAN and HSE06, without strain and with an older build. HSE06 relaxed the atoms to 0.005 eV/Å without strain, and to 0.01 at each strain of the series. DD-r²SCAN and r²SCAN each moved the atoms again, without strain. Each method has its own lattice and elastic constants, and its cutoff's middle is 510 eV in HSE06, 570 eV in DD-r²SCAN and 570 eV in r²SCAN. DD-r²SCAN is a dielectric-dependent global hybrid on r²SCAN, whose 23.5% of exact exchange is the inverse of r²SCAN's optical permittivity. Each relaxed cell was searched for lower electronic states. A strained one starts from the unstrained structure and magnetic order, so another form may come lower under strain. Dipoles come from the stress less the perfect supercell's, averaged over the defect's own symmetry. Charged formation energies have Kumagai and Oba's correction, with r²SCAN's static permittivity and its slope in the strain. Their dipoles take the band edge's own slope, in place of the program's estimated offset.", "known_error": "Against measurements, and as a share of their mean size, HSE06 missed the volumes of 12 dopants in Si, Ge, GaAs and diamond by 20% on average, the pressure shifts of 16 levels in Si, Ge, GaAs and InP by 19%, and the traceless dipoles of 6 defects in Si and diamond by 26%, with every clear sign right. Most of those levels' shifts are largely the band's own. No other host was checked, and so no oxide or nitride.", "definitions": "Strain and stress are positive in tension. The conventional cell's a lies along x and its b in the plane of x and y, and tensors are listed as xx, yy, zz, yz, xz and xy. The elastic dipole is minus the formation energy's slope in the strain, with the atoms' chemical potentials fixed. The relaxation volume is that energy's slope in the pressure, where 1 Å³ is 6.24 meV/GPa. It's the crystal's change of volume at a fixed number of sites. An atom's listed neighbours are only its nearest, and may leave out bonds that are over about a tenth longer. A charged defect's values depend on where its electrons go, and have the Fermi level tied to the valence band's top unless they name the conduction band. Where a strain splits either edge, dipoles and slopes take its mean, while the series takes the highest valence state and the lowest conduction one. Under biaxial strain the crystal is a film on the named plane with a free face, and under uniaxial stress a bar along the named direction with free sides, both by linear elasticity. Slopes are for the printed orientation under each equivalent plane or direction. The series takes at each sign the one that lowers the energy most, as if the defect could turn. Each charge is oriented and turned by itself, so the difference of two charges' printed slopes needn't be a level's. The values hold only for the printed form and its copies under the host's symmetry. Any form on an unlike site or along an unlike bond wasn't strained, though it can lie close in energy and have slopes of the other sign.", "notes": [], "host_crystal": {"space_group": "Ia-3", "a_b_c_Å": {"HSE06": [9.825, 9.825, 9.825], "DD-r²SCAN": [9.799, 9.799, 9.799], "r²SCAN": [9.834, 9.834, 9.834]}, "volume_per_atom_Å3": {"HSE06": 11.85, "DD-r²SCAN": 11.76, "r²SCAN": 11.89}, "bulk_modulus_GPa": {"HSE06": 182, "DD-r²SCAN": 192, "r²SCAN": 182}, "elastic_constants_in_HSE06_GPa": {"C11": 292, "C12": 128, "C44": 95}, "band_gap_eV": {"HSE06": 5.71, "DD-r²SCAN": 6.73, "r²SCAN": 4.44}, "gap_under_pressure_meV_per_GPa": {"HSE06": 8.1, "DD-r²SCAN": 8.1, "r²SCAN": 8.3}, "dipole_to_add_per_unit_charge_for_the_conduction_band_in_HSE06_eV": [1.5, 1.5, 1.5, 0.0, 0.0, 0.0]}, "states": [{"charge": 1, "net_spin_μB": 0, "structure_in_HSE06": {"point_group_within_0.1_Å": "1", "in_words": "One H lies between the sites, with 1 O at 0.99 Å.", "nearest_atoms_Å": ["H 0.00 0.00 0.00", "O 0.69 -0.63 -0.34"]}, "Bader_charges_and_volumes_in_HSE06": "H +0.61 e and 1.4 Å³; the perfect host's O -1.43 e and 14.1 Å³; the perfect host's Sc +2.14 e and 8.4 Å³", "elastic_dipole_eV": {"HSE06": [2.0, 1.9, 4.8, -0.6, 0.7, 0.7], "DD-r²SCAN": [2.0, 2.0, 4.7, -0.7, 0.8, 0.7], "r²SCAN": [2.0, 2.0, 4.7, -0.7, 0.8, 0.8]}, "relaxation_volume_Å3": {"HSE06": 2.6, "DD-r²SCAN": 2.4, "r²SCAN": 2.6}, "relaxation_volume_with_the_Fermi_level_at_the_conduction_band_Å3": {"HSE06": 3.9, "DD-r²SCAN": 3.7, "r²SCAN": 3.9}, "slopes_of_the_formation_energy": {"meV_per_%_of_biaxial_strain": {"(0 0 1)": {"HSE06": 3, "DD-r²SCAN": 3, "r²SCAN": 3}, "(0 1 0), (1 0 0)": {"HSE06": -51, "DD-r²SCAN": -50, "r²SCAN": -49}}, "meV_per_%_of_strain_under_uniaxial_stress": {"[1 1 0]": {"HSE06": -8, "DD-r²SCAN": -8, "r²SCAN": -9}, "[1 -1 0]": {"HSE06": 10, "DD-r²SCAN": 10, "r²SCAN": 11}, "[1 0 -1]": {"HSE06": -10, "DD-r²SCAN": -9, "r²SCAN": -9}, "[1 0 1]": {"HSE06": -28, "DD-r²SCAN": -29, "r²SCAN": -29}, "[0 1 -1]": {"HSE06": -26, "DD-r²SCAN": -27, "r²SCAN": -27}, "[0 1 1]": {"HSE06": -12, "DD-r²SCAN": -11, "r²SCAN": -11}}}}, {"charge": -1, "net_spin_μB": 0, "structure_in_HSE06": {"point_group_within_0.1_Å": "3", "in_words": "One H lies between the sites, with 3 Sc at 2.10 Å, 1 Sc at 2.25 Å and 6 O at 2.33 to 2.43 Å.", "nearest_atoms_Å": ["H 0.00 0.00 0.00", "Sc 1.29 -1.34 0.97", "Sc -0.97 1.29 1.34", "Sc -1.34 -0.97 -1.29", "Sc 1.30 1.30 -1.30", "O 0.09 -2.27 -0.53", "O -2.27 0.53 -0.09", "O 0.53 0.09 2.27", "O 0.10 -0.01 -2.42", "O 2.42 0.10 0.01", "O -0.01 2.42 -0.10"]}, "Bader_charges_and_volumes_in_HSE06": "H -0.62 e and 6.9 Å³", "elastic_dipole_eV": {"HSE06": [4.2, 4.2, 4.2, 0.8, 0.8, -0.8], "DD-r²SCAN": [4.3, 4.3, 4.3, 0.9, 0.9, -0.9], "r²SCAN": [4.1, 4.1, 4.1, 0.8, 0.8, -0.8]}, "relaxation_volume_Å3": {"HSE06": 3.7, "DD-r²SCAN": 3.6, "r²SCAN": 3.6}, "relaxation_volume_with_the_Fermi_level_at_the_conduction_band_Å3": {"HSE06": 2.4, "DD-r²SCAN": 2.3, "r²SCAN": 2.2}, "slopes_of_the_formation_energy": {"meV_per_%_of_biaxial_strain": {"(0 0 1), (0 1 0), (1 0 0)": {"HSE06": -47, "DD-r²SCAN": -48, "r²SCAN": -45}}, "meV_per_%_of_strain_under_uniaxial_stress": {"[1 1 0], [1 0 -1], [0 1 -1]": {"HSE06": -8, "DD-r²SCAN": -8, "r²SCAN": -7}, "[1 -1 0], [1 0 1], [0 1 1]": {"HSE06": -28, "DD-r²SCAN": -29, "r²SCAN": -27}}}}], "levels": [{"transition": "(+1/-1)", "above_the_valence_band_eV": {"HSE06": 3.79, "DD-r²SCAN": 4.3, "r²SCAN": 2.96}, "growth_of_its_distance_from_the_valence_band_meV_per_GPa": {"HSE06": 4, "DD-r²SCAN": 4, "r²SCAN": 3}, "growth_of_its_distance_from_the_conduction_band_meV_per_GPa": {"HSE06": 5, "DD-r²SCAN": 4, "r²SCAN": 5}}], "agreement_of_the_methods": "Each of the defect's volumes and slopes has 3 methods. Of the 14 that aren't close to zero, they agree on every sign, and their range is a median 5% of the largest size. They agree on the order of the charges' volumes.", "series_in_HSE06": {"hydrostatic_pressure": {"volume_change_%": [-1.5, 0.0, 1.5], "pressure_GPa": [2.83, 0.0, -2.64], "band_gap_eV": [5.734, 5.712, 5.69], "charge_+1": {"change_in_formation_energy_meV": [44, 0, -44], "the_same_at_the_conduction_band_meV": [65, 0, -66], "mean_distance_from_H_to_its_1_nearest_O_Å": [0.994, 0.992, 0.991]}, "charge_-1": {"change_in_formation_energy_meV": [63, 0, -63], "mean_distance_from_H_to_its_4_nearest_Sc_Å": [2.126, 2.137, 2.147]}, "(+1/-1)_above_the_valence_band_eV": [3.804, 3.795, 3.785]}, "biaxial_strain_on_(0 0 1)_unless_another_is_named": {"strain_%": [-2.0, -1.0, 0.0, 1.0, 2.0], "stress_GPa": [-6.55, -3.17, 0.0, 2.97, 5.76], "volume_change_per_unit_strain": 1.13, "band_gap_eV": [5.673, 5.697, 5.712, 5.649, 5.582], "rise_of_the_valence_top_beyond_its_mean_slope_meV": [67, 31, 0, 46, 92], "charge_+1": {"plane": ["(0 0 1)", "(0 0 1)", null, "(0 1 0)", "(0 1 0)"], "change_in_formation_energy_meV": [54, 26, 0, -5, -9], "the_same_at_the_conduction_band_meV": [15, 11, 0, -68, -139], "mean_distance_from_H_to_its_1_nearest_O_Å": [1.003, 0.997, 0.992, 0.993, 0.993]}, "charge_-1": {"change_in_formation_energy_meV": [47, 22, 0, -88, -167], "mean_distance_from_H_to_its_4_nearest_Sc_Å": [2.121, 2.129, 2.137, 2.145, 2.153]}, "(+1/-1)_above_the_valence_band_eV": [3.791, 3.792, 3.795, 3.753, 3.716]}, "uniaxial_stress_along_[1 1 0]_unless_another_is_named": {"strain_%": [-1.0, 0.0, 1.0], "stress_GPa": [-2.39, 0.0, 2.29], "volume_change_per_unit_strain": 0.43, "band_gap_eV": [5.704, 5.712, 5.688], "rise_of_the_valence_top_beyond_its_mean_slope_meV": [15, 0, 18], "charge_+1": {"direction": ["[1 -1 0]", null, "[1 0 1]"], "change_in_formation_energy_meV": [4, 0, -11], "the_same_at_the_conduction_band_meV": [-5, 0, -36], "mean_distance_from_H_to_its_1_nearest_O_Å": [0.996, 0.992, 0.991]}, "charge_-1": {"direction": ["[1 1 0]", null, "[1 -1 0]"], "change_in_formation_energy_meV": [-7, 0, -45], "mean_distance_from_H_to_its_4_nearest_Sc_Å": [2.134, 2.137, 2.14]}, "(+1/-1)_above_the_valence_band_eV": [3.789, 3.795, 3.778]}}, "run_times": ["HSE06 relaxation and search for lower states of the perfect supercell, in the DFT code (160 atoms): 33 s on one H200.", "HSE06 relaxation and search for lower states, in the DFT code (161 atoms): 38 s on one H200.", "HSE06 relaxations and searches for lower states under strain of the perfect supercell, in the DFT code, 6 runs (160 atoms): 64 to 115 s each on one H200.", "HSE06 relaxations and searches for lower states under strain, in the DFT code, 2 runs (161 atoms): 214 to 236 s each on one H200.", "HSE06 relaxation and search for lower states, in the DFT code (161 atoms): 35 s on one H100.", "DD-r²SCAN relaxation and search for lower states of the perfect supercell, in the DFT code (160 atoms): 51 s on one H200.", "DD-r²SCAN relaxation and search for lower states, in the DFT code, 2 runs (161 atoms): 52 to 56 s each on one H200.", "r²SCAN relaxation and search for lower states of the perfect supercell, in the DFT code (160 atoms): 311 s on 8 vCPUs (AMD EPYC).", "r²SCAN relaxation and search for lower states, in the DFT code, 2 runs (161 atoms): 355 to 474 s each on 8 vCPUs (AMD EPYC, Intel Xeon)."]}